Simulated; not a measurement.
{"series": "Adsorption of the compounds M(NMe2)4 on a free monolayer of MoS₂, with one top S in 16 missing", "what_changes": "the central atom M", "about": "These values are gathered from the members' own records, and the series may have further members that aren't given here. A pair of members is compared in the methods that have both. The methods disagree on it if two put it in opposite orders, each by more than any stated margin, and it's otherwise too close to tell if one is within that margin. Signs are counted likewise. A percentage is null where the mean size is within the margin. Agreement between methods doesn't show that they're right.", "quantities": [{"quantity": "adsorption energy, in eV", "methods_and_checks": ["Plane-wave PAW DFT, with one adsorbate in a periodic slab's cell. A learned potential proposed the poses, r²SCAN+rVV10 relaxed the best, and the other functionals took its lowest structure, which they relaxed again on metals and left as it was elsewhere, so another form may be lower in them. Each value is for the lowest structure found in which the adsorbate stays whole, counted from the clean slab and the free adsorbate, and is negative for binding. A member that reacted in every start, or in effect in its lowest structure, is missing. Reactions weren't searched for and no barrier was calculated, so a member with no remark on a lower product may be only metastable too. Members can also differ in their cell, as each one's coverage shows, and unlike surfaces in their slab's thickness and in how fully they're ended."], "members": [{"member": "Ti(NMe2)4", "note": "0.7 per nm²; no bond to the surface; its class is unchecked against measurements; its own record has a doubt", "r²SCAN+rVV10": -0.78, "rev-vdW-DF2": -0.73, "RPBE-D3": -0.88, "HSE06-D3": -1.08}, {"member": "Zr(NMe2)4", "note": "0.7 per nm²; Zr partly bonded to the surface's S at 3.34 Å, with 2 Mo–S bonds of the slab opened; its class is unchecked against measurements; its own record has a doubt", "r²SCAN+rVV10": -0.91, "rev-vdW-DF2": -0.86, "RPBE-D3": -0.97, "HSE06-D3": -1.25}, {"member": "Sn(NMe2)4", "note": "0.7 per nm²; no bond to the surface; its class is unchecked against measurements", "r²SCAN+rVV10": -0.79, "rev-vdW-DF2": -0.76, "RPBE-D3": -0.87, "HSE06-D3": -1.12, "ωB97M-V": -0.95}, {"member": "Hf(NMe2)4", "note": "0.7 per nm²; no bond to the surface; its class is unchecked against measurements; its own record has a doubt", "r²SCAN+rVV10": -0.84, "rev-vdW-DF2": -0.79, "RPBE-D3": -0.93, "HSE06-D3": -1.18}], "agreement": {"margin": 0.05, "all methods": {"on_each_member's_sign": {"agree": 4, "disagree": 0}, "on_each_pair's_order": {"agree": 2, "disagree": 0, "too_close_to_tell": 4}}, "rev-vdW-DF2 against r²SCAN+rVV10": {"on_each_member's_sign": {"agree": 4, "disagree": 0}, "on_each_pair's_order": {"agree": 4, "disagree": 0, "too_close_to_tell": 2}, "mean_difference": 0.045, "mean_absolute_difference_as_percent_of_the_mean_size": 5.4, "mean_absolute_difference_in_changes_between_members_as_percent_of_their_mean_size": 13.6}, "RPBE-D3 against r²SCAN+rVV10": {"on_each_member's_sign": {"agree": 4, "disagree": 0}, "on_each_pair's_order": {"agree": 2, "disagree": 0, "too_close_to_tell": 4}, "mean_difference": -0.0825, "mean_absolute_difference_as_percent_of_the_mean_size": 9.9, "mean_absolute_difference_in_changes_between_members_as_percent_of_their_mean_size": 29.5}, "HSE06-D3 against r²SCAN+rVV10": {"on_each_member's_sign": {"agree": 4, "disagree": 0}, "on_each_pair's_order": {"agree": 4, "disagree": 0, "too_close_to_tell": 2}, "mean_difference": -0.328, "mean_absolute_difference_as_percent_of_the_mean_size": 39.5, "mean_absolute_difference_in_changes_between_members_as_percent_of_their_mean_size": 29.5}}}]}